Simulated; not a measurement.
{"formula": "Mn7B3", "space_group": "P6_3mc", "property": "a calculation that gave no result", "of": {"calculation": "magnetocrystalline anisotropy", "settings": {"functional": "r2SCAN", "self-consistent": false}}, "method": {"name": "magnetocrystalline anisotropy, for the crystal as relaxed in r²SCAN", "program": "dft"}, "notes": ["The remaining notes are on the crystal's structure and ground state.", "r²SCAN can give a metal moments that are too large, or that the real one lacks, and can choose the wrong order."], "caution": "The crystal's structure or ground state is in some doubt; see the notes after the results.", "structure": {"cell": {"a": 7.388, "c": 4.427}, "sites": [["Mn", "2b", "1/3", "2/3", 0], ["Mn", "6c", 0.1294, 0.8706, 0.2267], ["Mn", "6c", 0.4593, 0.5407, 0.4995], ["B", "6c", 0.1834, 0.8166, 0.7654]], "relaxed_in": "r²SCAN", "starting_structure": "a guess, made by putting other elements into another crystal's structure, and relaxing or resizing it with learned potentials"}, "ground_state": {"method": "r²SCAN", "program": "dft", "energy_above_hull_meV_per_atom": 105, "magnetic_order": "ferrimagnetic"}, "notes_on_the_results": {"notes": ["The anisotropy is not settled, since the spins' response to spin–orbit coupling comes out unstable. An unstable response may be the method's fault, or the calculated collinear order may be no minimum.", "The remaining notes are on the crystal's structure and ground state.", "In its magnetic order, a distortion shifts atoms by up to 0.06 Å, which is averaged out in the structure that is given."]}, "run_times": {"this_calculation": ["r²SCAN single point with force-theorem magnetic anisotropy, stopped by an error, 3 runs (20 atoms, 243 k-points, spin-polarised): 87 s to 3.5 min each on 16 vCPUs (AMD EPYC), summing to 6.4 min."]}}